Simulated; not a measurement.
{"formula": "Y10In3As3", "space_group": "P-62m", "property": "Bader charges", "method": {"name": "r²SCAN, with Bader's analysis of the density", "program": "our DFT code", "known_error": "In our tests on over 100 crystals, our DFT code's and VASP's mean charges of an element differed by 0.01 e in the median, and by about 0.3 e at most, in perchlorates, where our DFT code's match a calculation with all the electrons."}, "notes": ["Sites are numbered by element in the order of the structure's list, and are given only where an element's atoms differ by 0.05 e or more.", "A Bader charge is not an oxidation state: in a salt it's usually smaller, and in an alloy it also counts how the atoms share the space.", "Our own script averages the atoms' charges, and gives any maximum of the density on a bond between two like atoms of a non-metal or metalloid to those atoms.", "Electrons between the atoms, as in an electride, count as an atom's unless the density has a maximum there."], "caution": "The crystal's structure or ground state is in some doubt; see the notes after the results.", "structure": {"cell": {"a": 8.71, "c": 6.512}, "sites": [["Y", "3f", 0.2388, 0, 0], ["Y", "3g", 0.7575, 0, 0.5], ["Y", "4h", "1/3", "2/3", 0.2547], ["In", "3f", 0.6028, 0, 0], ["As", "3g", 0.3877, 0, 0.5]], "relaxed_in": "r²SCAN", "starting_structure": "a guess, made by putting other elements into a known structure and scaling its cell"}, "values": {"mean_charges_e": {"Y": 1.37, "In": -2.35, "As": -2.07}, "charges_of_unlike_sites_e": {"Y1": 1.34, "Y2": 1.31, "Y3": 1.44}, "mean_basin_volumes_Å3": {"Y": 19.6, "In": 40.0, "As": 35.4}, "electrons_outside_the_atoms_per_formula_unit": 0.46}, "ground_state": {"method": "r²SCAN", "program": "our DFT code", "energy_above_hull_meV_per_atom": 71, "magnetic_order": "ferromagnetic", "kind_of_order_is_decided_in_this_method": false}, "notes_on_the_results": {"notes": ["The density has maxima away from the nuclei, whose 0.46 electrons per formula unit belong to no atom.", "The remaining notes are on the crystal's structure and ground state.", "The magnetic order is undecided, since a rougher run with opposed spins, which are slight within the atomic spheres, ended near or below parallel spins and wasn't followed up. DFT often gives a metal weak moments that the real one lacks, so this one's may not be real."]}, "run_times": {"this_property": ["Our DFT code, r²SCAN single point with Bader charges (16 atoms, 288 k-points, spin-polarised): 52 s on 16 vCPUs (AMD EPYC)."]}}